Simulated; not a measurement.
{"property": "nucleation of a metal on a surface: a small cluster, flat against heaped", "metal": "Co", "atoms": 6, "substrate": "bare GaN(10-10)", "series": ["Co clusters on bare GaN(10-10), by the number of atoms", "Clusters of 6 atoms on bare GaN(10-10), by the metal", "Clusters of 6 Co atoms, by the substrate"], "slab": "The slab was cut from the bulk crystal, with 4 bilayers and a bare, relaxed back. The lowest 2 are held. Its cell has 96 atoms.", "method": "Plane-wave PAW DFT, with a dipole correction, a 2×2 k-mesh and 0.03 eV of Gaussian smearing, from which the energies are extrapolated to none. r²SCAN+rVV10 (cutoff 510 eV) chose the structures. PBEsol (510 eV) and rev-vdW-DF2 (510 eV) relaxed those again wherever they give a value, with no wider search. All are on r²SCAN+rVV10's lattice. HSE06+D3(BJ) (510 eV) gives single points on r²SCAN+rVV10's structures. In the DFT code each final energy had a search for lower electronic states with collinear spins, which doesn't try every magnetic order. There is no spin–orbit, zero-point or thermal term, and no vibrations were calculated. The free atom is in each method's lowest state, which needn't be the real atom's.", "search": "The learned potentials PET-MAD-S v1.6.0 and PET-OMat-S v1.0.0 (with D3) and a third one relaxed 530 random, grown and altered starts, and any that split or came within 4.3 Å of its periodic image was dropped. r²SCAN+rVV10 at 450 eV on a 1×1 k-mesh shifted off Γ began to relax 24 of their low structures, and went on with 8, of which 4 had the full settings. A potential also chose some of the relaxations' steps, but every structure here ends on DFT's own forces (at most 0.06 eV/Å, or 0.08 in the other relaxed methods). In PBEsol and rev-vdW-DF2 the lone adatom is a lower one, at another site or spin than the one that is printed, from a separate search for its diffusion in the same cell. The clusters had no such search, so that is left out of the agreement on the binding's sign.", "definitions": "A cluster is heaped if an atom sits on top of others, or stands over 1.2 Å above one and clearly further from the slab, so an upright one counts. Any other is called flat, and can be tilted, puckered or even three-dimensional. Either may be a saddle. One under which a bond of the slab has parted counts apart, as reacted. Reactions, alloying and defects weren't searched for. But for their difference, the energies are of the lower of flat and heaped, and a positive binding is a gain.", "known_errors": "This method missed our own marks against measurements. In r²SCAN+rVV10, dimers' binding on metals had a median error of 47% (0.09 eV; always guessing the measured median gives 34%), too strong in 6 of 14, with the right sign in 10 of 11 changes over 0.1 eV. Lone atoms' binding, nearly all on metals, had a median error of 26% (0.53 eV; always guessing the measured median gives 15%), too strong in 21 of 26, with the right sign in 48 of 62 changes over 0.1 eV. Whether the flat cluster of six is the lower gave the observed wetting in 50 of 59 pairs, and wrongly said 'wets' in 9 and 'does not wet' in 0, while guessing that metals alone are wetted gets 50. No nitride, silica or passivated face was among these. A search of twice the effort from another seed, on 25 random pairs of this sort, ended over 0.1 eV lower for 8 of 129 structures and as much higher for 1 (by at most 1.2 eV, or 11% of that one's binding against free atoms). It found 6 forms that the first hadn't, and missed 3. With a denser mesh (and a metal one layer thicker) or a wider sheet, the binding per atom of 12 clusters of four against free atoms moved by at most 0.09 eV (2%). Heaped less flat moved by at most 0.11 eV (10% of its mean size), but for one case whose new search missed the lowest heap, by 2.0 eV.", "doubts": ["Some of these results are doubtful; see the notes after them."], "note": "Its flat form's atoms differ in height by 1.0 Å, so that form isn't a level layer.", "energies_eV": {"heaped less flat, for the whole cluster (positive if flat is lower)": {"r²SCAN+rVV10": 0.1, "PBEsol": 0.04, "rev-vdW-DF2": -0.1, "HSE06+D3(BJ)": -0.22}, "binding per atom, against lone adatoms": {"r²SCAN+rVV10": 0.76, "PBEsol": 1.08, "rev-vdW-DF2": 1.03, "HSE06+D3(BJ)": 0.43}, "binding of the last atom, against a lone adatom": {"r²SCAN+rVV10": 0.89, "PBEsol": 1.32, "rev-vdW-DF2": 1.23}, "energy per atom over the bulk metal": {"r²SCAN+rVV10": 1.33, "PBEsol": 1.56, "rev-vdW-DF2": 1.38}, "binding per atom, against free atoms": {"r²SCAN+rVV10": 3.56, "PBEsol": 4.26, "rev-vdW-DF2": 3.79, "HSE06+D3(BJ)": 2.81}, "binding against two clusters, of 4 and 2 atoms": {"r²SCAN+rVV10": 1.18, "PBEsol": 1.37, "rev-vdW-DF2": 1.23, "HSE06+D3(BJ)": 1.22}, "binding against two clusters, of 3 and 3 atoms": {"r²SCAN+rVV10": 1.21, "PBEsol": 1.28, "rev-vdW-DF2": 1.1}}, "agreement_on_the_sign": {"heaped less flat, for the whole cluster (positive if flat is lower)": "the methods disagree", "binding per atom, against lone adatoms": "all 2 methods agree"}, "structures_in_r²SCAN+rVV10": {"surface_cell_ang": [[10.85, 0.0], [-4.94, 9.09]], "flat": {"shape": "three-dimensional", "raised_atoms": 0, "distances_between_neighbours_ang": [2.16, 2.23, 2.33, 2.35, 2.36, 2.39, 2.4, 2.41, 2.46], "each_atom's_nearest_in_the_slab_ang": ["Ga 2.54", "N 1.92", "N 1.98", "Ga 2.49, Ga 2.84", "N 1.89", "N 1.93"], "heights_over_the_clean_slab's_highest_atom_but_H_ang": [2.64, 1.82, 1.58, 2.31, 1.8, 1.58], "largest_move_of_a_slab_atom_but_H_ang": 0.49, "bader_charge_e": 0.85, "atoms'_Hirshfeld_moments_muB": [2.1, 2.1, 1.9, 1.9, 2.2, 2.0], "moment_of_the_cell_muB": 12.0, "highest_filled_and_lowest_empty_level_on_the_mesh_from_the_vacuum_eV": [-4.24, -4.1], "binding_within_the_cluster_lifted_off_and_frozen_eV": 11.94, "binding_of_that_frozen_cluster_to_the_slab_eV": 9.44, "distance_to_its_periodic_image_ang": 6.2, "atoms_from_its_middle_ang": ["Co -1.50 -0.85 0.68", "Co -1.66 1.32 -0.14", "Co 0.20 -2.10 -0.37", "Co 0.45 0.16 0.36", "Co 0.16 2.50 -0.15", "Co 2.34 -1.03 -0.37"], "nearest_slab_atoms_ang": ["N 0.63 2.69 -1.97", "N -2.15 1.17 -1.98", "N 3.11 -1.88 -1.93", "N 0.30 -3.36 -1.90", "Ga 1.51 0.90 -1.78", "Ga -1.21 -0.57 -1.83", "Ga 1.37 -2.01 -2.85", "Ga -1.05 2.45 -2.84", "Ga 4.21 -0.51 -2.77", "N 0.44 -0.33 -2.91", "Ga -1.43 -3.57 -2.76", "N 3.23 1.16 -2.81"]}, "heaped": {"shape": "three-dimensional", "raised_atoms": 1, "distances_between_neighbours_ang": [2.21, 2.28, 2.3, 2.3, 2.36, 2.39, 2.43, 2.51], "each_atom's_nearest_in_the_slab_ang": ["N 1.87", "N 3.69", "Ga 2.54, Ga 2.55", "N 1.89", "N 1.94", "N 1.94"], "heights_over_the_clean_slab's_highest_atom_but_H_ang": [1.71, 3.44, 2.13, 1.53, 1.59, 1.57], "largest_move_of_a_slab_atom_but_H_ang": 0.54, "bader_charge_e": 1.29, "atoms'_Hirshfeld_moments_muB": [2.1, 2.3, 1.9, 2.4, 2.3, 2.2], "moment_of_the_cell_muB": 14.0, "highest_filled_and_lowest_empty_level_on_the_mesh_from_the_vacuum_eV": [-3.98, -3.52], "binding_within_the_cluster_lifted_off_and_frozen_eV": 11.08, "binding_of_that_frozen_cluster_to_the_slab_eV": 10.21, "distance_to_its_periodic_image_ang": 5.4, "atoms_from_its_middle_ang": ["Co 0.11 1.92 -0.29", "Co -0.90 1.00 1.44", "Co 0.41 -0.45 0.14", "Co -2.17 1.68 -0.47", "Co 2.38 -1.48 -0.41", "Co 0.17 -2.68 -0.42"], "nearest_slab_atoms_ang": ["N 0.74 2.21 -2.03", "N -2.02 0.68 -2.06", "N 0.47 -3.86 -1.92", "N 3.21 -2.33 -1.94", "Ga -1.05 -1.01 -1.86", "Ga 1.66 0.44 -1.89", "Ga -3.52 3.51 -1.76", "Ga -0.94 2.02 -2.95", "Ga 1.49 -2.54 -2.92", "Ga -1.26 -4.06 -2.80", "Ga -3.77 0.50 -2.85", "N 0.59 -0.81 -2.98", "Ga 4.33 -0.98 -2.82", "N -1.88 3.73 -2.93", "N -2.17 -2.33 -2.86"]}}, "states_in_HSE06+D3(BJ)": {"flat": {"moment_of_the_cell_muB": 12.0, "highest_filled_and_lowest_empty_level_on_the_mesh_from_the_vacuum_eV": [-4.43, -3.53]}, "heaped": {"moment_of_the_cell_muB": 14.0, "highest_filled_and_lowest_empty_level_on_the_mesh_from_the_vacuum_eV": [-3.99, -2.68]}, "clean slab": {"band_edges_from_the_vacuum_on_a_2x2_mesh_through_Gamma_eV": [-6.27, -3.46]}, "D3's_part_of_heaped_less_flat_which_can_jump_with_coordination_eV": 0.04}, "lone_adatom": {"binding_against_the_free_atom_eV": {"r²SCAN+rVV10": 2.8, "PBEsol": 3.18, "rev-vdW-DF2": 2.76, "HSE06+D3(BJ)": 2.38}, "in_r²SCAN+rVV10": {"each_atom's_nearest_in_the_slab_ang": ["N 1.91"], "heights_over_the_clean_slab's_highest_atom_but_H_ang": [1.51], "largest_move_of_a_slab_atom_but_H_ang": 0.38, "bader_charge_e": 0.36, "atoms'_Hirshfeld_moments_muB": [2.7], "moment_of_the_cell_muB": 3.0, "highest_filled_and_lowest_empty_level_on_the_mesh_from_the_vacuum_eV": [-4.85, -3.71]}}, "free_atom's_unpaired_electrons": {"r²SCAN+rVV10": 3.0, "PBEsol": 3.0, "rev-vdW-DF2": 3.0, "HSE06+D3(BJ)": 3.0}, "bulk_metal_cohesive_energy_eV": {"r²SCAN+rVV10": 4.89, "PBEsol": 5.82, "rev-vdW-DF2": 5.17}, "fcc_Co_over_the_hcp_that_is_the_reference_eV": {"r²SCAN+rVV10": -0.04, "PBEsol": 0.02, "rev-vdW-DF2": 0.02}, "clean_slab_in_r²SCAN+rVV10": {"band_edges_from_the_vacuum_on_a_2x2_mesh_through_Gamma_eV": [-5.87, -3.91]}, "other_runs": "Those of the lone adatom, the clean slab and the other references are in this pair's record of two atoms, and each smaller cluster's in its own.", "notes_on_the_results": {"doubts": ["The lone adatom is only metastable. A separate search found one that stretches or opens a bond of the surface, and is more strongly bound by 0.60 eV in r²SCAN+rVV10 (18% of its binding).", "The program questioned the state or energy of the flat cluster in HSE06+D3(BJ) (dispersion_reference_change) and the heaped cluster in HSE06+D3(BJ) (dispersion_reference_change)."]}, "run_times": ["relaxations with a learned potential, and not DFT, 5 runs (102 atoms): 1 to 34 s each on one shared H100.", "search for a cluster's structures on the learned potential PET-MAD-S v1.6.0 (102 atoms): 509 s on 8 vCPUs (Intel Xeon).", "search for a cluster's structures on the learned potential PET-OMat-S v1.0.0 (102 atoms): 561 s on 8 vCPUs (Intel Xeon).", "r²SCAN+rVV10 points of a first look at a cluster, in the DFT code, 8 runs (102 atoms): 188 to 985 s each on 8 vCPUs (AMD EPYC, Intel Xeon).", "r²SCAN+rVV10 points of a first look at a cluster (first steps chosen on PET-MAD-S v1.6.0, corrected to them), in the DFT code, 11 runs (102 atoms): 144 to 821 s each on 8 vCPUs (AMD EPYC, Intel Xeon).", "r²SCAN+rVV10 points of a first look at a cluster (first steps chosen on PET-OMat-S v1.0.0, corrected to them), in the DFT code, 5 runs (102 atoms): 208 to 461 s each on 8 vCPUs (AMD EPYC).", "r²SCAN+rVV10 points that relax a cluster (first steps chosen on PET-MAD-S v1.6.0, corrected to them), in the DFT code, 3 runs (102 atoms): 543 to 1,267 s each on 8 vCPUs (AMD EPYC, Intel Xeon).", "r²SCAN+rVV10 points that relax a cluster, in the DFT code, 4 runs (102 atoms): 252 to 1,961 s each on 8 vCPUs (AMD EPYC, Intel Xeon).", "r²SCAN+rVV10 points that relax a cluster (first steps chosen on PET-OMat-S v1.0.0, corrected to them), in the DFT code (102 atoms): 851 s on 8 vCPUs (AMD EPYC 9755).", "r²SCAN+rVV10 points that relax a cluster, with the search for lower states (first steps chosen on PET-MAD-S v1.6.0, corrected to them), in the DFT code (102 atoms): 1,563 s on 16 vCPUs (AMD EPYC).", "r²SCAN+rVV10 points that relax a cluster, with the search for lower states, in the DFT code, 3 runs (102 atoms): 1,613 to 3,316 s each on 16 vCPUs (AMD EPYC, Intel Xeon).", "PBEsol points that relax a cluster, with the search for lower states (first steps chosen on PET-MAD-S v1.6.0, corrected to them), in the DFT code (102 atoms): 1,736 s on 16 vCPUs (Intel Xeon).", "rev-vdW-DF2 points that relax a cluster, with the search for lower states (first steps chosen on PET-MAD-S v1.6.0, corrected to them), in the DFT code (102 atoms): 668 s on 16 vCPUs (AMD EPYC).", "HSE06+D3(BJ) single point of a cluster on its slab, with the search for lower states, in the DFT code, 2 runs (102 atoms): 15,430 to 19,513 s each on 32 vCPUs (AMD EPYC 9755, Intel Xeon).", "r²SCAN+rVV10 single points of a cluster lifted off its slab, with the search for lower states, in the DFT code, 2 runs (6 atoms): 1,882 to 6,794 s each on 8 vCPUs (AMD EPYC 9755, Intel Xeon).", "PBEsol points that relax a cluster, with the search for lower states, in the DFT code (102 atoms): 1,909 s on 16 vCPUs (Intel Xeon).", "rev-vdW-DF2 points that relax a cluster, with the search for lower states, in the DFT code (102 atoms): 753 s on 16 vCPUs (AMD EPYC)."]}